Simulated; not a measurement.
{"reaction": "HfCl4 + SiF(OSiH3)3 → HfCl3F + SiCl(OSiH3)3", "site": "SiF(OSiH3)3 stands for a fluoride. The surface is silica.", "what": "Exchange. It breaks Hf–Cl and Si–F, and makes Hf–F and Si–Cl.", "about": "In area-selective deposition, unwanted growth often starts at a few sites or flaws of the surface that should stay bare. This is one first reaction at such a site, of a precursor, a fragment of one, an inhibitor, a co-reactant or a by-product. The second reactant is a small molecule that stands for one site of a surface, and its other groups only cap the bonds that would go on into the solid. It's free in the gas, so it lacks the solid's stiffness, crowding and neighbouring sites, and a cap that bends round and binds can set a value or a trend. Each molecule is taken as a monomer, though some dimerise, as many of Al's do. The entropies and rates are those of two free molecules, so they don't give a chance of sticking to a surface. The reaction was listed by rule, so the same pair may react faster in another way, and its molecules may never have been made. A complex may be held by a cap, and needn't be the lowest. Formulas show which atoms were joined at the start, and no multiple bonds.", "method": {"program": "PySCF 2.15.1, in Gaussian basis sets with density fitting. Elements beyond Kr have scalar-relativistic core potentials, and lighter ones no relativity.", "search": "The learned potential OrbMol-v2 searched each molecule's shapes, conformers and spins. It sought the path from random guesses with the bonds half made, and by drawing the free molecules together, and followed each saddle down on both sides. Isomers of one complex are taken to interconvert freely.", "structures": "The lowest few forms of each molecule and the lowest path's saddles were relaxed in ωB97X-D3(BJ), in def2-TZVP with def2-SVP on C and H. So were that path's intermediates, and the reactants' complex and the deepest one where the potential binds them by over 34 kJ/mol, in one whole spin. That functional also gave the harmonic vibrations (by finite differences), the dipoles, the Mayer bond orders and the Hirshfeld charges, whose free atoms are spherical, spin-restricted Hartree–Fock ones.", "energies": "Single points on those structures in def2-TZVPD, with no counterpoise correction. ωB97M-V is the main method, and each molecule has the spin that is lowest in it. Open shells are unrestricted, and so is a singlet saddle, pair's complex or molecule with a partly filled d shell, where ωB97X-D3(BJ) finds that lower. Those states were tested for stability only in that functional, from which the others start. The d⁰ molecules of Cr, Ru and Os were tested too, unless a doubt says otherwise, but are taken as open shells only where all four functionals prefer that by 8 kJ/mol or more, since exact exchange favours it. Other singlet molecules are restricted and untested. r²SCAN has no exact exchange, and usually puts barriers too low. Spin–orbit coupling is left out, but for the levels of free O, OH and halogen atoms, which are from separate first-order PBE0 runs in our DFT code.", "CCSD(T)": "On restricted Hartree–Fock orbitals with a frozen core, in def2-TZVPP, plus MP2's change on going to def2-QZVPP. It isn't extrapolated to a complete basis. Transition metals' outer s and p shells, and the d shells of Ga to Br and In to I, are correlated in these valence bases with no counterpoise correction, which overbinds their saddles and complexes (by up to 26 kJ/mol, or 39%, in a few tests in MP2).", "thermal_terms": "Ideal gases at 1 bar, of rigid rotors with unscaled harmonic vibrations, each in one conformer. The entropy of modes under about 100 cm⁻¹ is damped by Grimme's formula. All the methods share these terms.", "rates": "Transition-state theory from the free reactants over each saddle, with Eckart's tunnelling. That is in series with their meeting, as hard spheres 5 Å across, and with the products' parting, by detailed balance with such a meeting (or for a single product, with its falling apart at kT/h). They're forward rates, in the limit of high pressure, with any complex in a steady state. An error of 10 kJ/mol changes one eightfold at 300 °C. The shared entropies' error can be tenfold too, and isn't in the spread."}, "known_errors": ["Against measurements on small molecules, ωB97M-V missed three of our five marks. Its reaction enthalpies are off by 7 kJ/mol on average (8%) in 27 cases with no transition metal, which passed, and by 20 (24%) in 14 with one, which missed. Its 16 rates of abstraction are off threefold on average, which passed. Its 12 other rates are off twentyfold, and their changes between like cases by 106%, which missed. The worst are its only two of transition metals: Ti(NMe2)4 with NH3 is ten million times too slow, for no known reason, and Fe(CO)4 with H2, which changes spin, 20,000 times too fast. Its 20 activation energies are off by 7 kJ/mol (42%), which missed. In that order CCSD(T), which lacks that Ti case, is off by 6%, 16%, elevenfold, eightfold and 21%. Four more cases have no calculated rate. Nearly all the rates are of silanes and germanes, and none is of Mo, W, Ru, Rh or Ir, nor of an exchange between centres, a silylation, an addition to an oxo or a transfer of O.", "In 47 random cases with a rate, most of them small, a separate search from other random starts gave one over ten times higher in 1 (2%), by 300,000 times, and over ten times lower in 2.", "DFT refines only the potential's lowest saddle for a stage, unless that fails. ", "No site's model was checked against a measurement on a surface. So a small difference between two sites may be chance."], "molecules": {"HfCl4": {"spin": "singlet", "reacting_bonds": ["Hf–Cl 2.31 Å, order 1.17"], "charges_e": ["Hf +0.66"], "dipole_D": 0.0, "symmetry_number": 12}, "SiF(OSiH3)3": {"spin": "singlet", "reacting_bonds": ["Si–F 1.58 Å, order 1.22"], "charges_e": ["Si +0.63"], "dipole_D": 2.32, "symmetry_number": 3}, "HfCl3F": {"spin": "singlet", "reacting_bonds": ["Hf–F 1.89 Å, order 1.05"], "charges_e": ["Hf +0.76"], "dipole_D": 0.04, "symmetry_number": 3}, "SiCl(OSiH3)3": {"spin": "singlet", "reacting_bonds": ["Si–Cl 2.06 Å, order 1.12"], "charges_e": ["Si +0.57"], "dipole_D": 0.12, "symmetry_number": 3}}, "reaction_enthalpy_at_298_K_kJ_mol": {"ωB97M-V": 27.2, "PW6B95-D3(BJ)": 32.6, "PBE0-D3(BJ)": 28.2, "r²SCAN-D4": 27.8, "CCSD(T)": 34.0, "range": "6.8 kJ/mol, 23% of their mean size", "signs": "agree"}, "of_which_zero_point_kJ_mol": -2.0, "reaction_entropy_at_298_K_J_mol_K": 22.2, "ωB97M-V_reaction_free_energy_at_1_bar_kJ_mol": {"100 °C": 19.1, "200 °C": 17.3, "300 °C": 15.4, "400 °C": 13.6}, "paths": [{"whole_spin": "singlet", "tries": 224, "path": "The lowest found. A lower one may exist.", "stages": [{"saddle_between": "the reactants' complex and the products' complex, by descents on the potential, whose saddle is like this one", "imaginary_mode_cm-1": "94i", "enthalpy_over_the_free_reactants_at_298_K_kJ_mol": {"ωB97M-V": 31.7, "PW6B95-D3(BJ)": 29.1, "PBE0-D3(BJ)": 42.1, "r²SCAN-D4": 44.1, "range": "15.0 kJ/mol, 41% of their mean size", "signs": "agree"}, "of_which_zero_point_kJ_mol": 4.8, "entropy_at_298_K_J_mol_K": -214.3, "parting": ["Hf–Cl 2.60 Å, order 0.53", "Si–F 1.75 Å, order 0.77"], "forming": ["Hf–F 2.21 Å, order 0.37", "Si–Cl 2.37 Å, order 0.59"], "other_bonds_between_the_two": ["Hf–O 2.28 Å, order 0.33"], "charge_on_the_first_reactants_atoms_e": -0.04, "structure_Å": "Hf 0.00 0.00 0.00; Cl -0.82 2.09 0.62; Cl -1.92 -1.12 -0.72; Cl 1.34 -2.20 0.36; Cl 1.18 0.51 -1.94; F 1.65 0.14 1.46; Si 1.12 -1.17 2.49; O -0.45 -0.74 2.11; Si -1.90 -1.32 2.75; H -2.95 -0.36 2.35; H -2.15 -2.68 2.22; H -1.72 -1.36 4.22; O 1.05 -2.67 3.12; Si 1.00 -4.29 2.77; H -0.17 -4.59 1.92; H 0.88 -4.98 4.08; H 2.25 -4.70 2.09; O 1.76 -0.40 3.76; Si 2.09 -0.95 5.29; H 2.60 0.21 6.06; H 3.12 -2.02 5.24; H 0.85 -1.48 5.92"}], "lowest_complexes_found": [{"what": "the reactants' complex", "enthalpy_over_the_free_reactants_at_298_K_kJ_mol": {"ωB97M-V": -50.0, "PW6B95-D3(BJ)": -50.9, "PBE0-D3(BJ)": -42.4, "r²SCAN-D4": -42.9, "range": "8.5 kJ/mol, 18% of their mean size", "signs": "agree"}, "entropy_at_298_K_J_mol_K": -168.2, "parting": ["Hf–Cl 2.36 Å, order 1.01", "Si–F 1.65 Å, order 0.87"], "forming": ["Hf–F 2.35 Å, order 0.20", "Si–Cl 3.51 Å, order 0.04"], "charge_on_the_first_reactants_atoms_e": -0.09}]}], "rates": {"°C": [100, 200, 300, 400], "log10_rate_constant_cm3_per_molecule_and_s": {"ωB97M-V": [-22.0, -20.8, -20.0, -19.3], "PW6B95-D3(BJ)": [-21.6, -20.5, -19.7, -19.1], "PBE0-D3(BJ)": [-23.4, -21.9, -20.9, -20.1], "r²SCAN-D4": [-23.7, -22.1, -21.1, -20.3], "range": [2.1, 1.6, 1.4, 1.2]}, "ωB97M-V_log10_chance_per_collision": [-12.3, -11.1, -10.4, -9.8], "ωB97M-V_limited_at_300_°C_by": "a saddle", "ωB97M-V_tunnelling_factor_at_the_highest_saddle": [1.0, 1.0, 1.0, 1.0]}, "doubts": ["Some of these results are doubtful; see the notes after them."], "notes_on_the_results": {"doubts": ["The highest saddle is also held by another of the model's groups (Hf–O 2.28 Å, order 0.33). Unless that is a neighbouring group of the site itself, a surface may not offer it, so the saddle may lie too low."]}, "run_times": ["search over shapes, conformers and spins, with the learned potential OrbMol-v2, 4 runs (5 to 17 atoms): 15 to 50 s each on 4 vCPUs (AMD EPYC, Intel Xeon).", "ωB97X-D3(BJ) relaxations and vibrations, and single points in four functionals, in PySCF, 2 runs (5 atoms): 131 to 181 s each on 8 vCPUs (AMD EPYC, Intel Xeon).", "ωB97X-D3(BJ) relaxations and vibrations, and single points in four functionals, in PySCF, 2 runs (17 atoms): 846 to 857 s each on 16 vCPUs (AMD EPYC).", "search for a reaction's path, with the learned potential OrbMol-v2, 2 runs (22 atoms): 782 to 1,175 s each on 16 vCPUs (AMD EPYC).", "ωB97X-D3(BJ) saddle search and vibrations, and single points in four functionals, in PySCF (22 atoms): 2,737 s on 32 vCPUs (Intel Xeon).", "ωB97X-D3(BJ) relaxation of a complex, its vibrations, and single points in four functionals, in PySCF (22 atoms): 3,436 s on 32 vCPUs (Intel Xeon).", "CCSD(T) in a triple-zeta basis, and MP2 in that and a quadruple-zeta one, in PySCF, 2 runs (5 atoms): 256 to 371 s each on 8 vCPUs (AMD EPYC).", "CCSD(T) in a triple-zeta basis, and MP2 in that and a quadruple-zeta one, in PySCF, 2 runs (17 atoms): 2,468 to 2,596 s each on 32 vCPUs (AMD EPYC)."]}